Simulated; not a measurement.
{"formula": "Fr2PtH6", "space_group": "Fm-3m", "property": "relaxed structure and formation energy", "method": {"name": "r²SCAN", "program": "dft", "known_error": "On compounds other than oxides and halides in our tests, it missed measured formation enthalpies by 0.06 eV per atom and volumes by 1.6% on average."}, "notes": ["A learned potential took the relaxation's first steps, and DFT finished it. No distortion of lower symmetry was looked for, except any that an order of spins or orbitals brings, so the crystal may be unstable against one.", "The values with spin–orbit coupling rest on a further run, with no atom moved. All the others leave it out.", "The hull is built from a list of measured and predicted phases of these elements, in the same method. Most of those were relaxed by a learned potential and then loosely by DFT, which in a few left the potential's cell as it was.", "The formation energy leaves out zero-point energy, which matters with so much hydrogen.", "The formation energy is relative to bcc Fr (a calculated form, as the solid has never been made), fcc Pt and H₂ molecules.", "Our list of phases has no other structure of this formula, so none was compared.", "Nearly all the compounds of Fr from which the hull is built are copies of like elements' compounds, so a missing competing phase is likelier than usual.", "Francium has no stable isotope, so this crystal is radioactive.", "The gap in r²SCAN is typically 20 to 30% too narrow, by our tests."], "structure": {"cell": {"a": 9.158}, "sites": [["Fr", "8c", 0.25, 0.25, 0.25], ["Pt", "4a", 0, 0, 0], ["H", "24e", 0.1793, 0, 0]], "relaxed_in": "r²SCAN", "before_relaxation": {"source": "a guess, made by putting other elements into another crystal's structure, with its cell estimated from like compounds, by learned potentials and a fit to DFT's volumes", "space_group": "Fm-3m", "cell": {"a": 9.083}, "sites": [["Fr", "8c", 0.25, 0.25, 0.25], ["Pt", "4a", 0, 0, 0], ["H", "24e", 0.183, 0, 0]]}}, "values": {"formation_energy_eV_per_atom": -0.439, "energy_above_hull_meV_per_atom": 0, "band_gap_eV": 4.24, "gap_is_direct": true, "least_direct_gap_eV": 4.24, "density_g_per_cm3": 5.6, "volume_Å3_per_atom": 21.34, "magnetic_order": "none", "formation_energy_with_spin_orbit_eV_per_atom": -0.444, "band_gap_with_spin_orbit_eV": 4.18, "least_direct_gap_with_spin_orbit_eV": 4.18, "dimensions_of_bonding": 3, "is_polar": false, "nearest_neighbours_Å": {"Pt–H": 1.64, "Fr–H": 3.3}, "neighbours": {"Fr": "12 H at 3.30 Å", "Pt": "6 H at 1.64 Å [PtH₆ octahedron]", "H": "1 Pt at 1.64 Å and 4 Fr at 3.30 Å"}, "shortest_distances_of_other_pairs_Å": {"Fr–Pt": 3.97}, "lowest_mixture_of_other_formulas": [{"formula": "Fr2PtH4", "space_group": "P4_2/mnm", "share_of_atoms": 0.778, "formation_energy_eV_per_atom": -0.443, "structure_is_by_analogy": true}, {"formula": "H2", "share_of_atoms": 0.222}], "energy_above_that_mixture_meV_per_atom": -94}, "notes_on_the_results": {"notes": ["The relaxed crystal is itself among the listed phases, one built by analogy with a form of Cs₂PtH₆.", "No moments survive from a start with parallel spins.", "The band gap is direct, at X."]}, "run_times": {"relaxation_and_ground_state": ["The learned potential PET-MAD, first guess at the structure, which DFT may not use (9 atoms): 13 s on 4 vCPUs (AMD EPYC).", "r²SCAN single point, 3 runs (9 atoms): from 2 s (3×3×3 k-mesh) to 16 s (4×4×4 k-mesh, spin-polarised) on 4 vCPUs, summing to 25 s.", "r²SCAN relaxation (9 atoms, 4×4×4 k-mesh, 5 steps): 27 s on 4 vCPUs (Intel Xeon).", "r²SCAN single point with band energies, 3 runs (9 atoms, 4×4×4 k-mesh): from 5 s (bands at 12 k-points) to 8 s (bands at 32 k-points) on 4 vCPUs (Intel Xeon), summing to 20 s.", "r²SCAN+SOC single point with band energies (9 atoms, 3×3×3 k-mesh, bands at 6 k-points): 11 s on 4 vCPUs (AMD EPYC).", "Together these used 6.4 vCPU-minutes."]}}